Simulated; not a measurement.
{"material": "Cmc2₁ Si₂N₂O(110) on Pca2₁ Bi₂MoO₆(120)", "family": "junctions of semiconductors and insulators", "design": {"substrate": "Bi2MoO6", "film": "Si2N2O", "fit": 1}, "method": "One abrupt interface between two stoichiometric slabs in vacuum, at 0 K, with the film strained to the substrate. Indices are on the axes of each space group's standard setting. Each crystal was relaxed beforehand in r²SCAN+rVV10 in VASP. The learned potential PET-MAD ranked its faces and endings, and with D3 chose the arrangement, and but for magnetic metals and some other magnets set the film's thinning and inner displacements and each slab's far face, which DFT holds as they are. r²SCAN+rVV10 in our DFT code (PAW, 480 eV, dipole correction) relaxed up to 6 Å on each side of the interface, and the same atoms of each slab alone, for up to three pairs of endings. The values are those of the pair with the highest work of separation less the cost of its two cuts, which is the potential's less what the bare slabs gain in DFT. Band edges are those of the unstrained bulk crystals in HSE06, plus any spin–orbit shift from r²SCAN in VASP, lined up by the atoms' potentials in each slab's middle, and followed to the interface along any field there.", "check_against_measurements": {"summary": "The valence offsets were compared with published measurements on 103 pairs, whatever face was measured, and the conduction offsets on 40, many of them derived from measured gaps. They were 0.91 and 0.93 eV off (root mean square). Half of the valence offsets were within 0.38 eV, but 19 missed by over 1 eV, and the worst by 3.9 eV. Sorted afterwards, those with a face that is said to be made neutral by a partly filled plane, or with a warning of a field, did no better than predicting no change, and those with a gap of over 6 eV were about 1.2 eV off. The work and the dipole are unchecked. About a fifth of the library was added after this comparison: most of its magnets, ordered alloys and semimetals, every crystal of over 24 atoms, and those with Pr, Nd or a noble gas.", "properties": {"valence offset": {"bar": "missed, with a mean error in a change of 0.92 eV, against a bar of 0.35 and 1.76 for predicting no change", "least_change_taken_as_resolved": "0.95 eV"}, "conduction offset": {"bar": "missed, with a mean error in a change of 0.70 eV, against a bar of 0.35 and 1.42 for predicting no change", "least_change_taken_as_resolved": "0.95 eV"}}}, "warnings": ["Only those faces of Bi₂MoO₆ that have small cells were tried, so it may have one of lower energy.", "Nothing tests how far the two crystals would react in time, or whether this interface could be grown. Other faces, endings or oxygen contents can give very different values."], "caution": "Some of these results are doubtful; see the notes after them.", "substrate": {"formula": "Bi2MoO6", "space_group": "Pca2_1", "lattice_lengths_A": [5.474, 16.184, 5.473], "face": "(120)", "cells_in_the_ending": 1, "outer_planes_before_relaxing": "O₂, Mo at 1.0 Å, Bi₂O at 1.7 Å, O₇ at 2.1 Å (the cut goes through a plane of O₉, and leaves it partly filled, with O₂)", "on_the_relaxed_bare_face": "each element's outermost atom lies at a depth of 0.0 Å for O, 1.1 Å for Mo and 2.0 Å for Bi", "hse06_gap_eV": 3.05, "r2scan_rvv10_gap_without_spin_orbit_coupling_eV": 2.25, "spin_orbit_coupling_included": true, "bare_ionisation_energy_eV": 7.46, "bare_electron_affinity_eV": 4.42}, "film": {"formula": "Si2N2O", "space_group": "Cmc2_1", "lattice_lengths_A": [8.874, 5.489, 4.849], "face": "(110)", "cells_in_the_ending": 1, "outer_planes_before_relaxing": "SiN, O at 0.6 Å, N at 1.2 Å, Si₂ at 1.6 Å", "on_the_relaxed_bare_face": "each element's outermost atom lies at a depth of 0.0 Å for N, 0.4 Å for Si and 0.6 Å for O", "note": "The lattice lengths are the unstrained crystal's, and the bare levels the strained film's.", "hse06_gap_eV": 6.65, "r2scan_rvv10_gap_without_spin_orbit_coupling_eV": 5.54, "spin_orbit_coupling_included": false, "bare_ionisation_energy_eV": 8.0, "bare_electron_affinity_eV": 1.35}, "fit": "4 cells of Si₂N₂O(110) on 1 of Bi₂MoO₆(120), with [1-10] along [001], in 106.9 Å² and 304 atoms; the film is strained by +4.9% and +0.7% in the plane and −2.3% along its normal", "values": {"valence_offset_eV": 0.38, "conduction_offset_eV": 3.99, "work_of_separation_J_per_m2": 1.82, "shortest_distance_across_A": 1.64, "interface_dipole_eV": 0.92, "alignment": "staggered (type II), with the lower conduction edge in Bi₂MoO₆ and the higher valence edge in Si₂N₂O"}, "standard_errors": {}, "definitions": {"valence_offset_eV": "The film's valence edge less the substrate's.", "conduction_offset_eV": "The film's conduction edge less the substrate's.", "work_of_separation_J_per_m2": "The energy to part the interface into two relaxed slabs, with the film still strained.", "shortest_distance_across_A": "The shortest distance between an atom of the substrate and one of the film.", "interface_dipole_eV": "How far joining raises the film's levels against the substrate's, from where a common vacuum level puts them."}, "search": ["the learned potential PET-MAD, with D3's dispersion, relaxed 64 placings of 2 pairs of endings, and has a work of separation of 1.87 J/m² for this one", "Bi₂MoO₆ ends, before relaxing and in one cell of its face, in O₂, Mo at 1.0 Å, Bi₂O at 1.7 Å, O₇ at 2.1 Å (the cut goes through a plane of O₉, and leaves it partly filled, with O₂)", "Si₂N₂O ends, before relaxing and in one cell of its face, in SiN, O at 0.6 Å, N at 1.2 Å, Si₂ at 1.6 Å"], "other_endings": ["in the same DFT with Bi₂MoO₆ ending in O₂, Bi at 0.4 Å, Mo at 1.0 Å, BiO at 1.7 Å (the cut goes through a plane of O₉, and leaves it partly filled, with O₂), which ranks 0.66 J/m² behind: valence offset −0.35 eV, conduction offset +3.25 eV, dipole +0.65 eV and work of separation 1.13 J/m², with a bare ionisation energy of 6.99 eV for Bi₂MoO₆ and Si–O nearest across (its joined cell's furthest atom, of O, moved 1.21 Å; less sure, for a rearranged joined cell)"], "bonding": "shortest distance across 1.64 Å (Si–O, the film's atom first); contacts within 1.17 times their covalent radii and 0.7 Å of both atoms' shortest: Si–O 3.7 per nm² at 1.64–1.70 Å, N–Mo 0.9 per nm² at 2.03 Å, N–Bi 2.8 per nm² at 2.20–2.52 Å", "structure": {"cell_A": [[5.473, 0.0, 0.0], [0.0, 19.539, 0.0], [0.0, 0.0, 50.4]], "symbols": "O O Mo Bi Bi O O O O O O O O Bi Bi O O Mo Mo O Bi O Bi O O O O O O O O O O Bi Bi Mo Mo Bi Bi O O O O O O O O O O Bi Bi O O Mo Mo O Bi O Bi O O O O O O O O O O Bi Bi Mo Mo Bi Bi O O O O O O O O O O Bi Bi O O Mo Mo O Bi O Bi O O O O O O O O O O Bi Bi Mo Mo Bi Bi O O O O O O O O O O Bi Bi O O Mo Mo O Bi O Bi O O O O O O O O Bi Bi Mo O O N Si O N Si Si N O Si N N Si O N Si Si N O Si N N Si O N Si Si N O Si N N Si O N Si Si N O Si N N Si O N Si Si N O Si N N Si O N Si Si N O Si N N Si O N Si Si N O Si N N Si O N Si Si N O Si N N Si O N Si Si N O Si N N Si O N Si Si N O Si N N Si O N Si Si N O Si N N Si O N Si Si N O Si N N Si O N Si Si N O Si N N Si O N Si Si N O Si N N Si O N Si Si N O Si N N Si O N Si Si N O Si N", "substrate_atoms": 144, "positions_from_the_learned_potential_A": [[3.65, 7.04, 7.17], [0.16, 5.18, 6.63], [5.08, 6.28, 7.81], [2.81, 11.96, 8.8], [0.2, 2.27, 8.62], [0.63, 7.69, 8.33], [0.79, 13.96, 8.49], [3.6, 3.03, 8.89], [1.78, 5.24, 8.8], [1.47, 10.36, 8.97], [4.47, 0.55, 9.11], [1.57, 0.43, 8.99], [4.08, 10.3, 9.05], [2.61, 8.44, 9.09], [0.21, 18.34, 9.35], [4.46, 5.44, 9.36], [4.04, 15.3, 9.4], [2.77, 4.37, 9.88], [5.34, 14.27, 9.92], [1.31, 3.13, 10.42], [2.8, 0.66, 10.73], [1.83, 12.81, 10.68], [5.44, 10.23, 10.75], [1.53, 8.38, 11.07], [4.36, 18.23, 11.1], [1.62, 18.22, 11.05], [4.28, 8.36, 11.14], [4.47, 12.76, 10.5], [0.66, 15.28, 11.21], [4.13, 3.13, 11.37], [2.78, 5.42, 11.36], [0.52, 1.04, 11.67], [3.26, 10.81, 11.73], [2.86, 16.43, 11.67], [0.1, 6.64, 11.63], [2.79, 12.48, 12.19], [0.07, 2.75, 12.32], [2.8, 8.71, 12.88], [0.03, 18.65, 12.93], [0.58, 4.41, 12.87], [3.45, 14.11, 12.7], [0.51, 9.78, 13.27], [1.47, 12.21, 13.31], [3.34, 19.48, 13.32], [2.03, 2.37, 13.38], [1.55, 6.95, 13.4], [4.35, 16.72, 13.41], [1.61, 16.67, 13.48], [4.28, 6.89, 13.48], [2.75, 5.15, 13.76], [0.08, 14.91, 13.78], [4.77, 2.1, 13.78], [4.2, 11.83, 13.87], [2.84, 1.27, 14.52], [0.1, 11.0, 14.61], [1.47, 0.44, 15.26], [2.81, 16.9, 15.35], [2.03, 10.17, 15.35], [0.02, 7.12, 15.37], [1.55, 5.38, 15.64], [4.35, 15.14, 15.65], [1.61, 15.09, 15.71], [4.28, 5.32, 15.73], [4.77, 9.9, 15.75], [0.6, 12.32, 15.81], [4.2, 0.06, 15.82], [3.25, 2.49, 15.85], [0.6, 17.61, 16.08], [3.25, 7.83, 16.16], [2.81, 13.27, 16.2], [0.02, 3.49, 16.21], [2.84, 9.52, 16.8], [0.1, 19.22, 16.86], [2.75, 5.72, 17.45], [0.08, 15.47, 17.46], [0.51, 1.38, 17.5], [3.34, 11.13, 17.58], [0.51, 6.71, 17.81], [1.47, 9.14, 17.84], [3.34, 16.42, 17.85], [2.03, 18.84, 17.91], [1.55, 3.88, 17.93], [4.35, 13.65, 17.95], [1.61, 13.6, 18.01], [4.28, 3.82, 18.02], [2.75, 2.08, 18.29], [0.08, 11.84, 18.31], [4.77, 18.57, 18.31], [4.2, 8.77, 18.4], [2.84, 17.74, 19.05], [0.1, 7.93, 19.14], [1.47, 16.91, 19.79], [2.81, 13.83, 19.88], [2.03, 7.1, 19.88], [0.02, 4.05, 19.9], [1.55, 2.31, 20.18], [4.35, 12.07, 20.18], [1.59, 12.11, 20.36], [4.3, 2.24, 20.25], [4.77, 6.83, 20.26], [0.63, 9.27, 20.36], [4.19, 16.32, 20.58], [3.29, 18.85, 20.46], [0.91, 14.75, 21.46], [3.23, 4.78, 20.77], [2.62, 10.05, 20.84], [0.04, 0.46, 20.68], [2.87, 6.52, 21.34], [5.46, 16.24, 21.77], [2.74, 2.74, 21.96], [0.08, 12.32, 22.05], [0.72, 17.83, 21.95], [3.32, 8.19, 22.04], [0.62, 3.78, 22.12], [1.52, 6.25, 22.43], [3.55, 13.88, 22.46], [1.98, 16.05, 23.79], [1.54, 0.83, 22.44], [4.27, 10.76, 23.18], [1.43, 10.53, 22.6], [4.41, 0.61, 22.56], [2.71, 18.64, 22.93], [0.07, 8.93, 23.39], [4.67, 16.17, 23.44], [4.32, 5.83, 22.91], [2.87, 14.55, 23.96], [0.18, 4.86, 23.61], [1.62, 13.41, 24.35], [2.76, 10.84, 24.87], [2.11, 4.11, 24.05], [0.06, 0.94, 24.38], [1.17, 18.6, 24.55], [4.21, 9.4, 25.53], [1.64, 8.93, 24.86], [4.23, 18.92, 25.4], [4.82, 3.53, 24.37], [0.69, 6.04, 24.96], [3.99, 14.48, 25.47], [3.01, 1.52, 24.58], [2.75, 6.84, 25.07], [0.08, 16.92, 25.41], [2.67, 3.01, 25.44], [3.49, 4.85, 26.0], [1.16, 2.67, 26.17], [2.55, 4.95, 43.77], [2.15, 6.43, 43.31], [0.64, 6.96, 43.2], [3.38, 7.39, 42.66], [3.12, 9.09, 42.39], [4.86, 6.62, 42.14], [4.65, 4.93, 41.83], [1.92, 4.35, 41.24], [0.35, 9.05, 40.77], [5.39, 7.38, 40.68], [0.21, 4.94, 39.24], [5.27, 6.61, 39.15], [3.73, 6.82, 38.63], [0.98, 7.37, 38.11], [0.72, 9.05, 37.78], [2.47, 6.62, 37.59], [2.21, 4.93, 37.26], [4.93, 4.37, 36.75], [3.39, 9.06, 36.22], [2.97, 7.39, 36.12], [3.26, 4.95, 34.68], [2.83, 6.61, 34.59], [1.28, 6.82, 34.07], [4.01, 7.37, 33.55], [3.75, 9.05, 33.22], [0.03, 6.62, 33.03], [5.24, 4.93, 32.7], [2.49, 4.37, 32.19], [0.96, 9.08, 31.66], [0.54, 7.41, 31.61], [0.78, 4.97, 30.2], [0.41, 6.65, 30.08], [4.37, 6.97, 29.58], [1.61, 7.4, 29.09], [1.38, 9.06, 28.67], [3.09, 6.67, 28.6], [2.93, 4.96, 28.51], [0.18, 4.63, 27.74], [4.07, 8.95, 27.12], [3.5, 7.36, 27.1], [2.55, 9.83, 43.77], [2.15, 11.31, 43.31], [0.64, 11.85, 43.2], [3.38, 12.27, 42.66], [3.12, 13.97, 42.39], [4.86, 11.5, 42.14], [4.65, 9.81, 41.83], [1.92, 9.23, 41.24], [0.35, 13.94, 40.77], [5.39, 12.27, 40.68], [0.21, 9.83, 39.24], [5.27, 11.49, 39.15], [3.73, 11.71, 38.63], [0.98, 12.25, 38.11], [0.72, 13.94, 37.78], [2.47, 11.5, 37.59], [2.21, 9.82, 37.26], [4.93, 9.26, 36.75], [3.39, 13.94, 36.22], [2.97, 12.27, 36.12], [3.26, 9.83, 34.68], [2.83, 11.5, 34.59], [1.28, 11.71, 34.07], [4.01, 12.25, 33.55], [3.75, 13.94, 33.22], [0.03, 11.5, 33.03], [5.24, 9.82, 32.7], [2.49, 9.26, 32.19], [0.95, 13.94, 31.63], [0.51, 12.28, 31.55], [0.88, 9.85, 30.13], [0.4, 11.5, 30.0], [4.33, 11.67, 29.47], [1.58, 12.24, 28.94], [1.32, 13.92, 28.59], [3.1, 11.5, 28.36], [2.82, 9.81, 28.02], [0.09, 9.22, 27.69], [3.98, 13.82, 27.03], [3.57, 12.21, 26.9], [2.55, 14.72, 43.77], [2.15, 16.2, 43.31], [0.64, 16.73, 43.2], [3.38, 17.16, 42.66], [3.12, 18.86, 42.39], [4.86, 16.39, 42.14], [4.65, 14.7, 41.83], [1.92, 14.12, 41.24], [0.35, 18.82, 40.77], [5.39, 17.15, 40.68], [0.21, 14.71, 39.24], [5.27, 16.38, 39.15], [3.73, 16.59, 38.63], [0.98, 17.14, 38.11], [0.72, 18.82, 37.78], [2.47, 16.39, 37.59], [2.21, 14.7, 37.26], [4.93, 14.14, 36.75], [3.39, 18.83, 36.22], [2.97, 17.16, 36.12], [3.26, 14.72, 34.68], [2.83, 16.38, 34.59], [1.28, 16.59, 34.07], [4.01, 17.14, 33.55], [3.75, 18.82, 33.22], [0.03, 16.39, 33.03], [5.24, 14.7, 32.7], [2.49, 14.14, 32.19], [0.96, 18.82, 31.64], [0.53, 17.15, 31.55], [0.86, 14.7, 30.08], [0.4, 16.36, 29.99], [4.3, 16.49, 29.55], [1.58, 17.13, 28.91], [1.33, 18.84, 28.61], [3.1, 16.34, 28.4], [2.78, 14.67, 28.01], [0.04, 14.18, 27.56], [3.97, 18.75, 27.05], [3.67, 17.11, 27.02], [2.55, 0.06, 43.77], [2.15, 1.54, 43.31], [0.64, 2.08, 43.2], [3.38, 2.5, 42.66], [3.12, 4.2, 42.39], [4.86, 1.73, 42.14], [4.65, 0.04, 41.83], [1.92, 19.0, 41.24], [0.35, 4.17, 40.77], [5.39, 2.5, 40.68], [0.21, 0.06, 39.24], [5.27, 1.72, 39.15], [3.73, 1.94, 38.63], [0.98, 2.48, 38.11], [0.72, 4.17, 37.78], [2.47, 1.73, 37.59], [2.21, 0.05, 37.26], [4.93, 19.03, 36.75], [3.39, 4.17, 36.22], [2.97, 2.5, 36.12], [3.26, 0.06, 34.68], [2.83, 1.73, 34.59], [1.28, 1.94, 34.07], [4.01, 2.48, 33.55], [3.75, 4.17, 33.22], [0.03, 1.73, 33.03], [5.24, 0.05, 32.7], [2.49, 19.03, 32.19], [0.94, 4.17, 31.69], [0.52, 2.5, 31.57], [0.89, 0.06, 30.1], [0.42, 1.72, 30.03], [4.32, 1.82, 29.55], [1.61, 2.51, 29.03], [1.39, 4.23, 28.79], [3.1, 1.75, 28.45], [2.77, 0.1, 27.97], [0.04, 19.09, 27.61], [4.1, 4.31, 27.41], [3.72, 2.67, 27.16]], "relaxed_positions_A": [[3.65, 7.04, 7.17], [0.16, 5.18, 6.63], [5.08, 6.28, 7.81], [2.81, 11.96, 8.8], [0.2, 2.27, 8.62], [0.63, 7.69, 8.33], [0.79, 13.96, 8.49], [3.6, 3.03, 8.89], [1.78, 5.24, 8.8], [1.47, 10.36, 8.97], [4.47, 0.55, 9.11], [1.57, 0.43, 8.99], [4.08, 10.3, 9.05], [2.61, 8.44, 9.09], [0.21, 18.34, 9.35], [4.46, 5.44, 9.36], [4.04, 15.3, 9.4], [2.77, 4.37, 9.88], [5.34, 14.27, 9.92], [1.31, 3.13, 10.42], [2.8, 0.66, 10.73], [1.83, 12.81, 10.68], [5.44, 10.23, 10.75], [1.53, 8.38, 11.07], [4.36, 18.23, 11.1], [1.62, 18.22, 11.05], [4.28, 8.36, 11.14], [4.47, 12.76, 10.5], [0.66, 15.28, 11.21], [4.13, 3.13, 11.37], [2.78, 5.42, 11.36], [0.52, 1.04, 11.67], [3.26, 10.81, 11.73], [2.86, 16.43, 11.67], [0.1, 6.64, 11.63], [2.79, 12.48, 12.19], [0.07, 2.75, 12.32], [2.8, 8.71, 12.88], [0.03, 18.65, 12.93], [0.58, 4.41, 12.87], [3.45, 14.11, 12.7], [0.51, 9.78, 13.27], [1.47, 12.21, 13.31], [3.34, 19.48, 13.32], [2.03, 2.37, 13.38], [1.55, 6.95, 13.4], [4.35, 16.72, 13.41], [1.61, 16.67, 13.48], [4.28, 6.89, 13.48], [2.75, 5.15, 13.76], [0.08, 14.91, 13.78], [4.77, 2.1, 13.78], [4.2, 11.83, 13.87], [2.84, 1.27, 14.52], [0.1, 11.0, 14.61], [1.47, 0.44, 15.26], [2.81, 16.9, 15.35], [2.03, 10.17, 15.35], [0.02, 7.12, 15.37], [1.55, 5.38, 15.64], [4.35, 15.14, 15.65], [1.61, 15.09, 15.71], [4.28, 5.32, 15.73], [4.77, 9.9, 15.75], [0.6, 12.32, 15.81], [4.2, 0.06, 15.82], [3.25, 2.49, 15.85], [0.6, 17.61, 16.08], [3.25, 7.83, 16.16], [2.81, 13.27, 16.2], [0.02, 3.49, 16.21], [2.84, 9.52, 16.8], [0.1, 19.22, 16.86], [2.75, 5.72, 17.45], [0.08, 15.47, 17.46], [0.51, 1.38, 17.5], [3.34, 11.13, 17.58], [0.51, 6.71, 17.81], [1.47, 9.14, 17.84], [3.34, 16.42, 17.85], [2.03, 18.84, 17.91], [1.55, 3.88, 17.93], [4.35, 13.65, 17.95], [1.61, 13.6, 18.01], [4.28, 3.82, 18.02], [2.75, 2.08, 18.29], [0.08, 11.84, 18.31], [4.77, 18.57, 18.31], [4.2, 8.77, 18.4], [2.84, 17.74, 19.05], [0.1, 7.93, 19.14], [1.47, 16.91, 19.79], [2.81, 13.83, 19.88], [2.03, 7.1, 19.88], [0.02, 4.05, 19.9], [1.55, 2.31, 20.18], [4.35, 12.07, 20.18], [1.58, 12.12, 20.34], [4.3, 2.24, 20.24], [4.77, 6.84, 20.26], [0.64, 9.29, 20.32], [4.19, 16.33, 20.57], [3.3, 18.85, 20.44], [0.9, 14.75, 21.42], [3.23, 4.78, 20.75], [2.61, 10.06, 20.88], [0.04, 0.47, 20.71], [2.86, 6.51, 21.35], [5.47, 16.25, 21.76], [2.74, 2.73, 21.97], [0.07, 12.32, 22.06], [0.73, 17.84, 21.97], [3.32, 8.18, 22.04], [0.61, 3.79, 22.11], [1.5, 6.24, 22.42], [3.52, 13.85, 22.45], [1.97, 16.06, 23.74], [1.54, 0.84, 22.44], [4.24, 10.78, 23.18], [1.38, 10.52, 22.58], [4.41, 0.63, 22.56], [2.69, 18.65, 23.0], [0.02, 8.94, 23.46], [4.65, 16.14, 23.41], [4.3, 5.82, 22.91], [2.85, 14.56, 23.95], [0.17, 4.85, 23.6], [1.62, 13.44, 24.38], [2.73, 10.89, 24.91], [2.09, 4.09, 24.04], [0.03, 0.95, 24.4], [1.16, 18.6, 24.59], [4.19, 9.42, 25.52], [1.61, 8.96, 24.88], [4.2, 18.9, 25.38], [4.8, 3.52, 24.36], [0.68, 6.04, 24.95], [3.97, 14.5, 25.45], [3.01, 1.51, 24.57], [2.74, 6.85, 25.08], [0.04, 16.92, 25.44], [2.66, 3.01, 25.44], [3.48, 4.85, 25.97], [1.16, 2.65, 26.15], [2.55, 4.96, 43.76], [2.14, 6.44, 43.3], [0.63, 6.98, 43.19], [3.38, 7.4, 42.65], [3.12, 9.1, 42.38], [4.86, 6.63, 42.13], [4.64, 4.94, 41.82], [1.91, 4.36, 41.23], [0.35, 9.07, 40.76], [5.38, 7.39, 40.67], [0.21, 4.96, 39.23], [5.26, 6.62, 39.14], [3.72, 6.83, 38.62], [0.98, 7.38, 38.1], [0.72, 9.06, 37.77], [2.46, 6.63, 37.58], [2.2, 4.95, 37.25], [4.93, 4.39, 36.74], [3.39, 9.07, 36.21], [2.96, 7.4, 36.11], [3.25, 4.96, 34.67], [2.82, 6.63, 34.58], [1.28, 6.83, 34.06], [4.0, 7.38, 33.54], [3.75, 9.06, 33.21], [0.02, 6.63, 33.02], [5.23, 4.95, 32.69], [2.48, 4.39, 32.18], [0.95, 9.09, 31.65], [0.53, 7.42, 31.6], [0.77, 4.98, 30.18], [0.4, 6.66, 30.08], [4.36, 6.99, 29.56], [1.6, 7.41, 29.06], [1.36, 9.07, 28.66], [3.09, 6.68, 28.59], [2.92, 4.97, 28.49], [0.18, 4.65, 27.7], [4.06, 8.96, 27.12], [3.51, 7.36, 27.08], [2.55, 9.84, 43.76], [2.14, 11.32, 43.3], [0.63, 11.86, 43.19], [3.38, 12.28, 42.65], [3.12, 13.99, 42.38], [4.86, 11.52, 42.13], [4.64, 9.83, 41.82], [1.91, 9.24, 41.23], [0.35, 13.95, 40.76], [5.38, 12.28, 40.67], [0.21, 9.84, 39.23], [5.26, 11.51, 39.14], [3.72, 11.72, 38.62], [0.98, 12.27, 38.1], [0.72, 13.95, 37.77], [2.46, 11.51, 37.58], [2.2, 9.83, 37.25], [4.93, 9.27, 36.74], [3.39, 13.95, 36.21], [2.96, 12.29, 36.11], [3.25, 9.84, 34.67], [2.82, 11.51, 34.58], [1.28, 11.72, 34.06], [4.0, 12.27, 33.54], [3.75, 13.95, 33.21], [0.02, 11.51, 33.02], [5.23, 9.83, 32.69], [2.48, 9.27, 32.18], [0.95, 13.95, 31.63], [0.5, 12.29, 31.54], [0.87, 9.87, 30.12], [0.39, 11.52, 29.99], [4.32, 11.68, 29.45], [1.57, 12.25, 28.91], [1.3, 13.93, 28.58], [3.08, 11.52, 28.35], [2.81, 9.83, 28.0], [0.08, 9.24, 27.67], [3.97, 13.83, 27.02], [3.55, 12.22, 26.88], [2.55, 14.73, 43.76], [2.14, 16.21, 43.3], [0.63, 16.74, 43.19], [3.38, 17.17, 42.65], [3.12, 18.87, 42.38], [4.86, 16.4, 42.13], [4.64, 14.71, 41.82], [1.91, 14.13, 41.23], [0.35, 18.84, 40.76], [5.38, 17.16, 40.67], [0.21, 14.73, 39.23], [5.26, 16.39, 39.14], [3.72, 16.6, 38.62], [0.98, 17.15, 38.1], [0.72, 18.83, 37.77], [2.46, 16.4, 37.58], [2.2, 14.71, 37.25], [4.93, 14.16, 36.74], [3.39, 18.84, 36.21], [2.96, 17.17, 36.11], [3.25, 14.73, 34.67], [2.82, 16.4, 34.58], [1.28, 16.6, 34.06], [4.0, 17.15, 33.54], [3.75, 18.83, 33.21], [0.02, 16.4, 33.02], [5.23, 14.71, 32.69], [2.48, 14.16, 32.18], [0.95, 18.83, 31.64], [0.52, 17.16, 31.53], [0.85, 14.71, 30.07], [0.39, 16.38, 29.99], [4.29, 16.5, 29.53], [1.56, 17.14, 28.88], [1.32, 18.85, 28.59], [3.09, 16.34, 28.39], [2.77, 14.68, 27.99], [0.03, 14.2, 27.53], [3.95, 18.76, 27.04], [3.67, 17.11, 27.0], [2.55, 0.07, 43.76], [2.14, 1.55, 43.3], [0.63, 2.09, 43.19], [3.38, 2.52, 42.65], [3.12, 4.22, 42.38], [4.86, 1.75, 42.13], [4.64, 0.06, 41.82], [1.91, 19.01, 41.23], [0.35, 4.18, 40.76], [5.38, 2.51, 40.67], [0.21, 0.07, 39.23], [5.26, 1.74, 39.14], [3.72, 1.95, 38.62], [0.98, 2.5, 38.1], [0.72, 4.18, 37.77], [2.46, 1.74, 37.58], [2.2, 0.06, 37.25], [4.93, 19.04, 36.74], [3.39, 4.18, 36.21], [2.96, 2.52, 36.11], [3.25, 0.07, 34.67], [2.82, 1.74, 34.58], [1.28, 1.95, 34.06], [4.0, 2.5, 33.54], [3.75, 4.18, 33.21], [0.02, 1.74, 33.02], [5.23, 0.06, 32.69], [2.48, 19.04, 32.18], [0.94, 4.18, 31.68], [0.52, 2.51, 31.56], [0.88, 0.07, 30.09], [0.41, 1.73, 30.02], [4.31, 1.83, 29.54], [1.59, 2.52, 29.01], [1.38, 4.24, 28.77], [3.08, 1.76, 28.45], [2.76, 0.11, 27.95], [0.03, 19.1, 27.57], [4.09, 4.32, 27.4], [3.71, 2.68, 27.14]], "largest_force_eV_per_A": 0.027}, "notes_on_the_results": {"warnings": ["Bi₂MoO₆'s bare levels, and so the dipole, are those of its partly filled plane, and may be far from a real surface's. So may the line-up, where the crystals hardly bond.", "The joined cell has rearranged, moving an atom of O in Bi₂MoO₆ by 1.7 Å, and another search could end elsewhere.", "Alone, the slab of Bi₂MoO₆ has rearranged, moving an atom of O by 1.5 Å, much as in the joined cell. Its bare levels are that slab's, and the work is measured against it."]}, "run_times": ["structure search with the learned potential PET-MAD and D3 (304 atoms): 1,959 s on 16 vCPUs (AMD EPYC).", "r²SCAN+rVV10 potentials and edges of a bulk crystal in our DFT code, 2 runs (10 to 36 atoms): 11 to 12 s each on 16 vCPUs (AMD EPYC).", "HSE06 band edges of a bulk crystal in our DFT code (36 atoms): 47 s on 60 vCPUs (AMD EPYC).", "HSE06 band edges of a bulk crystal in our DFT code (10 atoms): 7 s on 16 vCPUs (AMD EPYC).", "r²SCAN+rVV10 relaxation of a slab in our DFT code, 2 runs (304 atoms): 694 to 885 s each on 60 vCPUs (AMD EPYC, Intel Xeon).", "r²SCAN+rVV10 single point of a slab in our DFT code, 2 runs (304 atoms): 169 to 303 s each on 60 vCPUs (AMD EPYC, Intel Xeon).", "r²SCAN+rVV10 relaxation of a slab in our DFT code, 3 runs (144 to 160 atoms): 182 to 901 s each on 16 vCPUs (AMD EPYC).", "r²SCAN+rVV10 single point of a slab in our DFT code, 3 runs (144 to 160 atoms): 86 to 145 s each on 16 vCPUs (AMD EPYC)."]}